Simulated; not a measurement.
{"material": "I-42d AgGaSe₂(101) on Fm-3m KBr(110)", "family": "junctions of semiconductors and insulators", "design": {"substrate": "KBr", "film": "AgGaSe2", "fit": 1}, "method": "One abrupt interface between two stoichiometric slabs in vacuum, at 0 K, with the film strained to the substrate. Indices are on the axes of each space group's standard setting. Each crystal was relaxed beforehand in r²SCAN+rVV10 in VASP. The learned potential PET-MAD ranked its faces and endings, and with D3 chose the arrangement, and but for magnetic metals and some other magnets set the film's thinning and inner displacements and each slab's far face, which DFT holds as they are. r²SCAN+rVV10 in our DFT code (PAW, 480 eV, dipole correction) relaxed up to 6 Å on each side of the interface, and the same atoms of each slab alone, for up to three pairs of endings. The values are those of the pair with the highest work of separation less the cost of its two cuts, which is the potential's less what the bare slabs gain in DFT. Band edges are those of the unstrained bulk crystals in HSE06, plus any spin–orbit shift from r²SCAN in VASP, lined up by the atoms' potentials in each slab's middle, and followed to the interface along any field there.", "check_against_measurements": {"summary": "The valence offsets were compared with published measurements on 103 pairs, whatever face was measured, and the conduction offsets on 40, many of them derived from measured gaps. They were 0.91 and 0.93 eV off (root mean square). Half of the valence offsets were within 0.38 eV, but 19 missed by over 1 eV, and the worst by 3.9 eV. Sorted afterwards, those with a face that is said to be made neutral by a partly filled plane, or with a warning of a field, did no better than predicting no change, and those with a gap of over 6 eV were about 1.2 eV off. The work and the dipole are unchecked. About a fifth of the library was added after this comparison: most of its magnets, ordered alloys and semimetals, every crystal of over 24 atoms, and those with Pr, Nd or a noble gas.", "properties": {"valence offset": {"bar": "missed, with a mean error in a change of 0.92 eV, against a bar of 0.35 and 1.76 for predicting no change", "least_change_taken_as_resolved": "0.95 eV"}, "conduction offset": {"bar": "missed, with a mean error in a change of 0.70 eV, against a bar of 0.35 and 1.42 for predicting no change", "least_change_taken_as_resolved": "0.95 eV"}}}, "known_limit": "Our DFT code often warns that a k-mesh, which is shifted off Γ, lacks the crystal's symmetry. For 107 bulk crystals with that warning, the HSE06 gaps were within 0.1 eV of VASP's. Its effect on the slabs is untested.", "warnings": ["Nothing tests how far the two crystals would react in time, or whether this interface could be grown. Other faces, endings or oxygen contents can give very different values."], "substrate": {"formula": "KBr", "space_group": "Fm-3m", "lattice_lengths_A": [6.545, 6.545, 6.545], "face": "(110)", "cells_in_the_ending": 1, "outer_planes_before_relaxing": "KBr, KBr at 2.3 Å", "on_the_relaxed_bare_face": "each element's outermost atom lies at a depth of 0.0 Å for Br and 0.1 Å for K", "hse06_gap_eV": 5.52, "r2scan_rvv10_gap_without_spin_orbit_coupling_eV": 5.05, "spin_orbit_coupling_included": true, "bare_ionisation_energy_eV": 6.5, "bare_electron_affinity_eV": 0.98}, "film": {"formula": "AgGaSe2", "space_group": "I-42d", "lattice_lengths_A": [5.982, 5.982, 10.955], "face": "(101)", "cells_in_the_ending": 1, "outer_planes_before_relaxing": "Se, Ga at 0.5 Å, Se at 1.2 Å, Ga at 1.8 Å", "on_the_relaxed_bare_face": "each element's outermost atom lies at a depth of 0.0 Å for Se, 1.1 Å for Ga and 2.8 Å for Ag", "note": "The lattice lengths are the unstrained crystal's, and the bare levels the strained film's.", "hse06_gap_eV": 1.39, "r2scan_rvv10_gap_without_spin_orbit_coupling_eV": 0.83, "spin_orbit_coupling_included": true, "bare_ionisation_energy_eV": 6.06, "bare_electron_affinity_eV": 4.67}, "fit": "3 cells of AgGaSe₂(101) on 4 of KBr(110), with [13-1] along [1-1-1], in 121.2 Å² and 184 atoms; the film is strained by +4.9% and +3.2% in the plane and −4.1% along its normal", "values": {"valence_offset_eV": 1.87, "conduction_offset_eV": -2.26, "work_of_separation_J_per_m2": 0.35, "shortest_distance_across_A": 2.5, "interface_dipole_eV": 1.43, "alignment": "straddling (type I), with the lower conduction edge in AgGaSe₂ and the higher valence edge in AgGaSe₂"}, "standard_errors": {}, "definitions": {"valence_offset_eV": "The film's valence edge less the substrate's.", "conduction_offset_eV": "The film's conduction edge less the substrate's.", "work_of_separation_J_per_m2": "The energy to part the interface into two relaxed slabs, with the film still strained.", "shortest_distance_across_A": "The shortest distance between an atom of the substrate and one of the film.", "interface_dipole_eV": "How far joining raises the film's levels against the substrate's, from where a common vacuum level puts them."}, "search": ["the learned potential PET-MAD, with D3's dispersion, relaxed 32 placings of 2 pairs of endings, and has a work of separation of 0.38 J/m² for this one", "KBr ends, before relaxing and in one cell of its face, in KBr, KBr at 2.3 Å", "AgGaSe₂ ends, before relaxing and in one cell of its face, in Se, Ga at 0.5 Å, Se at 1.2 Å, Ga at 1.8 Å"], "other_endings": ["in the same DFT with AgGaSe₂ ending in Ag, Se at 0.7 Å, Ag at 1.3 Å, Se at 2.1 Å, which ranks 0.05 J/m² behind: valence offset +1.99 eV, conduction offset −2.14 eV, dipole +1.34 eV and work of separation 0.30 J/m², with a bare ionisation energy of 5.84 eV for AgGaSe₂ and Ag–Br nearest across (its joined cell's furthest atom, of Ag, moved 1.00 Å; less sure, for a rearranged bare slab)"], "bonding": "shortest distance across 2.50 Å (Ga–Br, the film's atom first); contacts within 1.17 times their covalent radii and 0.7 Å of both atoms' shortest: Ga–Br 1.7 per nm² at 2.50–2.53 Å, Se–K 5.8 per nm² at 3.06–3.55 Å", "structure": {"cell_A": [[9.256, 6.545, 0.0], [-9.256, 6.545, 0.0], [0.0, 0.0, 56.0]], "symbols": "K Br K Br K Br K Br K Br K Br K Br K Br K Br K Br K Br K Br K Br K Br K Br K Br K Br K Br K Br K Br K Br K Br K Br K Br K Br K Br K Br K Br K Br K Br K Br K Br Ag Se Ag Se Ga Se Ga Se Ag Se Ag Se Ga Se Ga Se Ag Se Ag Se Ga Se Ga Se Ag Se Ag Se Ga Se Ga Se Ag Se Ag Se Ga Se Ga Se Ag Se Ag Se Ga Se Ga Se Ag Se Ag Se Ga Se Ga Se Ag Se Ag Se Ga Se Ga Se Ag Se Ag Se Ga Se Ga Se Ag Se Ag Se Ga Se Ga Se Ag Se Ag Se Ga Se Ga Se Ag Se Ag Se Ga Se Ga Se Ag Se Ag Se Ga Se Ga Se Ag Se Ag Se Ga Se Ga Se Ag Se Ag Se Ga Se Ga Se", "substrate_atoms": 64, "positions_from_the_learned_potential_A": [[-2.32, 9.81, 6.9], [-2.3, 6.54, 6.84], [0.01, 6.55, 9.07], [4.63, 3.27, 9.11], [-2.31, 9.82, 11.44], [-2.31, 6.55, 11.44], [-4.63, 6.55, 13.75], [-0.0, 9.82, 13.75], [-2.31, 9.82, 16.06], [-2.31, 6.55, 16.06], [-4.63, 6.55, 18.38], [4.63, 3.27, 18.38], [-2.37, 9.87, 20.9], [-2.32, 6.66, 20.7], [-4.54, 6.42, 23.06], [3.93, 3.21, 23.35], [2.31, 3.27, 6.9], [-6.93, 6.54, 6.84], [-4.62, 6.55, 9.07], [-0.0, 3.27, 9.11], [2.31, 3.27, 11.44], [-6.94, 6.55, 11.44], [0.0, 0.0, 13.75], [4.63, 3.27, 13.75], [2.31, 3.27, 16.06], [-6.94, 6.55, 16.06], [0.0, 0.0, 18.38], [0.0, 3.27, 18.38], [2.28, 3.24, 20.58], [-6.93, 6.53, 20.72], [0.03, 0.11, 23.17], [-0.01, 3.2, 22.62], [2.31, 9.81, 6.9], [2.33, 6.54, 6.84], [4.63, 6.55, 9.07], [-0.0, 9.82, 9.11], [2.31, 9.82, 11.44], [2.31, 6.55, 11.44], [0.0, 6.55, 13.75], [4.63, 9.82, 13.75], [2.31, 9.82, 16.06], [2.31, 6.55, 16.06], [0.0, 6.55, 18.38], [0.0, 9.82, 18.38], [2.38, 9.85, 20.79], [2.36, 6.57, 20.62], [0.1, 6.39, 22.77], [0.2, 9.72, 23.52], [-2.32, 3.27, 6.9], [6.95, 6.54, 6.84], [-9.25, 6.55, 9.07], [-4.63, 3.27, 9.11], [-2.31, 3.27, 11.44], [6.94, 6.55, 11.44], [4.63, 6.55, 13.75], [0.0, 3.27, 13.75], [-2.31, 3.27, 16.06], [6.94, 6.55, 16.06], [4.63, 6.55, 18.38], [-4.63, 3.27, 18.38], [-2.34, 3.23, 20.62], [6.91, 6.47, 20.78], [4.42, 6.78, 23.13], [-4.47, 3.28, 22.87], [-7.81, 6.57, 48.64], [0.31, 7.99, 49.16], [-1.41, 9.36, 47.77], [-0.38, 11.9, 47.49], [7.41, 7.34, 47.08], [2.58, 9.32, 46.37], [1.31, 11.34, 45.79], [5.94, 6.62, 45.25], [-1.67, 8.72, 44.59], [-0.06, 10.73, 43.89], [7.58, 6.19, 43.18], [2.84, 8.34, 42.51], [1.33, 10.21, 41.98], [5.68, 5.68, 41.37], [-1.76, 7.71, 40.77], [-0.25, 9.57, 40.23], [-1.67, 11.72, 39.55], [-0.06, 0.65, 38.86], [1.41, 9.2, 38.15], [5.93, 4.8, 37.48], [-7.93, 6.67, 36.94], [-0.49, 8.69, 36.33], [-1.76, 10.71, 35.74], [-0.25, 12.58, 35.2], [1.42, 8.18, 34.52], [3.02, 10.2, 33.82], [-7.85, 5.66, 33.12], [-0.25, 7.81, 32.45], [-1.76, 9.68, 31.91], [-0.49, 11.7, 31.3], [7.5, 7.17, 30.7], [2.84, 9.04, 30.17], [1.42, 11.18, 29.51], [6.11, 6.55, 28.81], [-1.81, 8.4, 28.04], [-0.24, 10.52, 27.52], [7.55, 5.91, 26.99], [2.55, 7.87, 25.94], [1.35, 10.01, 25.76], [6.25, 5.15, 25.15], [-1.64, 6.57, 48.64], [6.48, 7.99, 49.16], [4.76, 9.36, 47.77], [-3.46, 5.35, 47.49], [-4.93, 7.34, 47.08], [-0.51, 2.77, 46.37], [-1.78, 4.8, 45.79], [-6.4, 6.62, 45.25], [4.5, 8.72, 44.59], [-3.15, 4.18, 43.89], [-4.76, 6.19, 43.18], [-0.25, 1.79, 42.51], [-1.76, 3.67, 41.98], [-6.66, 5.68, 41.37], [4.41, 7.71, 40.77], [-3.33, 3.03, 40.23], [-4.75, 5.18, 39.55], [-3.15, 7.19, 38.86], [-1.68, 2.65, 38.15], [-6.42, 4.8, 37.48], [-1.76, 6.67, 36.94], [5.68, 8.69, 36.33], [-4.84, 4.17, 35.74], [-3.33, 6.03, 35.2], [-1.67, 1.64, 34.52], [-0.06, 3.65, 33.82], [-1.68, 5.66, 33.12], [5.93, 7.81, 32.45], [4.41, 9.68, 31.91], [-3.57, 5.15, 31.3], [-4.84, 7.17, 30.7], [-0.25, 2.5, 30.17], [-1.77, 4.56, 29.38], [-6.25, 6.63, 28.83], [4.19, 8.25, 28.0], [-3.64, 3.95, 27.5], [-4.96, 6.01, 26.88], [-0.47, 1.37, 26.23], [-1.57, 3.46, 26.45], [-6.67, 5.46, 25.28], [4.53, 6.57, 48.64], [-5.87, 7.99, 49.16], [1.67, 2.81, 47.77], [2.71, 5.35, 47.49], [1.24, 7.34, 47.08], [-3.59, 9.32, 46.37], [4.4, 4.8, 45.79], [-0.23, 6.62, 45.25], [1.42, 2.17, 44.59], [3.02, 4.18, 43.89], [1.41, 6.19, 43.18], [-3.33, 8.34, 42.51], [4.41, 3.67, 41.98], [-0.49, 5.68, 41.37], [1.33, 1.16, 40.77], [2.84, 3.03, 40.23], [1.42, 5.18, 39.55], [3.02, 7.19, 38.86], [-4.76, 9.2, 38.15], [-0.25, 4.8, 37.48], [4.41, 6.67, 36.94], [2.6, 2.14, 36.33], [1.33, 4.17, 35.74], [2.84, 6.03, 35.2], [-4.75, 8.18, 34.52], [-3.15, 10.2, 33.82], [4.49, 5.66, 33.12], [-6.42, 7.81, 32.45], [1.33, 3.13, 31.91], [2.6, 5.15, 31.3], [1.33, 7.17, 30.7], [-3.33, 9.04, 30.17], [4.42, 4.58, 29.44], [-0.02, 6.55, 28.83], [1.38, 2.04, 28.06], [2.89, 4.09, 27.27], [1.31, 5.99, 26.88], [-3.53, 7.82, 26.08], [4.68, 3.44, 25.72], [-0.63, 5.41, 25.58]], "relaxed_positions_A": [[-2.32, 9.81, 6.9], [-2.3, 6.54, 6.84], [0.01, 6.55, 9.07], [4.63, 3.27, 9.11], [-2.31, 9.82, 11.44], [-2.31, 6.55, 11.44], [-4.63, 6.55, 13.75], [0.0, 9.82, 13.75], [-2.31, 9.82, 16.06], [-2.31, 6.55, 16.06], [-4.63, 6.55, 18.38], [4.63, 3.27, 18.38], [-2.37, 9.87, 20.9], [-2.32, 6.66, 20.7], [-4.54, 6.42, 23.06], [3.93, 3.21, 23.35], [2.31, 3.27, 6.9], [-6.93, 6.54, 6.84], [-4.62, 6.55, 9.07], [-0.0, 3.27, 9.11], [2.31, 3.27, 11.44], [-6.94, 6.55, 11.44], [0.0, 0.0, 13.75], [4.63, 3.27, 13.75], [2.31, 3.27, 16.06], [-6.94, 6.55, 16.06], [0.0, 0.0, 18.38], [0.0, 3.27, 18.38], [2.28, 3.24, 20.58], [-6.93, 6.53, 20.72], [0.03, 0.11, 23.17], [-0.01, 3.2, 22.62], [2.31, 9.81, 6.9], [2.33, 6.54, 6.84], [4.63, 6.55, 9.07], [-0.0, 9.82, 9.11], [2.31, 9.82, 11.44], [2.31, 6.55, 11.44], [0.0, 6.55, 13.75], [4.63, 9.82, 13.75], [2.31, 9.82, 16.06], [2.31, 6.55, 16.06], [0.0, 6.55, 18.38], [0.0, 9.82, 18.38], [2.38, 9.85, 20.79], [2.36, 6.57, 20.62], [0.1, 6.39, 22.77], [0.2, 9.72, 23.52], [-2.32, 3.27, 6.9], [6.95, 6.54, 6.84], [-9.25, 6.55, 9.07], [-4.63, 3.27, 9.11], [-2.31, 3.27, 11.44], [6.94, 6.55, 11.44], [4.63, 6.55, 13.75], [0.0, 3.27, 13.75], [-2.31, 3.27, 16.06], [6.94, 6.55, 16.06], [4.63, 6.55, 18.38], [-4.63, 3.27, 18.38], [-2.34, 3.23, 20.62], [6.91, 6.47, 20.78], [4.42, 6.78, 23.13], [-4.47, 3.28, 22.87], [-7.81, 6.57, 48.64], [0.31, 7.99, 49.16], [-1.41, 9.36, 47.77], [-0.38, 11.9, 47.49], [7.41, 7.34, 47.08], [2.58, 9.32, 46.37], [1.31, 11.34, 45.79], [5.94, 6.62, 45.25], [-1.67, 8.72, 44.59], [-0.06, 10.73, 43.89], [7.58, 6.19, 43.18], [2.84, 8.34, 42.51], [1.33, 10.21, 41.98], [5.68, 5.68, 41.37], [-1.76, 7.71, 40.77], [-0.25, 9.57, 40.23], [-1.67, 11.72, 39.55], [-0.06, 0.65, 38.86], [1.41, 9.2, 38.15], [5.93, 4.8, 37.48], [-7.93, 6.67, 36.94], [-0.49, 8.69, 36.33], [-1.76, 10.71, 35.74], [-0.25, 12.58, 35.2], [1.42, 8.18, 34.52], [3.02, 10.2, 33.82], [-7.85, 5.66, 33.12], [-0.25, 7.81, 32.45], [-1.76, 9.68, 31.91], [-0.49, 11.7, 31.3], [7.5, 7.17, 30.7], [2.84, 9.04, 30.17], [1.42, 11.18, 29.51], [6.11, 6.55, 28.81], [-1.81, 8.4, 28.04], [-0.24, 10.52, 27.52], [7.55, 5.91, 26.99], [2.55, 7.87, 25.94], [1.35, 10.01, 25.76], [6.25, 5.15, 25.15], [-1.64, 6.57, 48.64], [6.48, 7.99, 49.16], [4.76, 9.36, 47.77], [-3.46, 5.35, 47.49], [-4.93, 7.34, 47.08], [-0.51, 2.77, 46.37], [-1.78, 4.8, 45.79], [-6.4, 6.62, 45.25], [4.5, 8.72, 44.59], [-3.15, 4.18, 43.89], [-4.76, 6.19, 43.18], [-0.25, 1.79, 42.51], [-1.76, 3.67, 41.98], [-6.66, 5.68, 41.37], [4.41, 7.71, 40.77], [-3.33, 3.03, 40.23], [-4.75, 5.18, 39.55], [-3.15, 7.19, 38.86], [-1.68, 2.65, 38.15], [-6.42, 4.8, 37.48], [-1.76, 6.67, 36.94], [5.68, 8.69, 36.33], [-4.84, 4.17, 35.74], [-3.33, 6.03, 35.2], [-1.67, 1.64, 34.52], [-0.06, 3.65, 33.82], [-1.68, 5.66, 33.12], [5.93, 7.81, 32.45], [4.41, 9.68, 31.91], [-3.57, 5.15, 31.3], [-4.84, 7.17, 30.7], [-0.25, 2.5, 30.17], [-1.77, 4.56, 29.38], [-6.25, 6.63, 28.83], [4.19, 8.25, 28.0], [-3.64, 3.95, 27.5], [-4.96, 6.01, 26.88], [-0.47, 1.37, 26.23], [-1.57, 3.46, 26.45], [-6.67, 5.46, 25.28], [4.53, 6.57, 48.64], [-5.87, 7.99, 49.16], [1.67, 2.81, 47.77], [2.71, 5.35, 47.49], [1.24, 7.34, 47.08], [-3.59, 9.32, 46.37], [4.4, 4.8, 45.79], [-0.23, 6.62, 45.25], [1.42, 2.17, 44.59], [3.02, 4.18, 43.89], [1.41, 6.19, 43.18], [-3.33, 8.34, 42.51], [4.41, 3.67, 41.98], [-0.49, 5.68, 41.37], [1.33, 1.16, 40.77], [2.84, 3.03, 40.23], [1.42, 5.18, 39.55], [3.02, 7.19, 38.86], [-4.76, 9.2, 38.15], [-0.25, 4.8, 37.48], [4.41, 6.67, 36.94], [2.6, 2.14, 36.33], [1.33, 4.17, 35.74], [2.84, 6.03, 35.2], [-4.75, 8.18, 34.52], [-3.15, 10.2, 33.82], [4.49, 5.66, 33.12], [-6.42, 7.81, 32.45], [1.33, 3.13, 31.91], [2.6, 5.15, 31.3], [1.33, 7.17, 30.7], [-3.33, 9.04, 30.17], [4.42, 4.58, 29.44], [-0.02, 6.55, 28.83], [1.38, 2.04, 28.06], [2.89, 4.09, 27.27], [1.31, 5.99, 26.88], [-3.53, 7.82, 26.08], [4.68, 3.44, 25.72], [-0.63, 5.41, 25.58]], "largest_force_eV_per_A": 0.075}, "run_times": ["structure search with the learned potential PET-MAD and D3 (184 atoms): 307 s on 16 vCPUs (AMD EPYC).", "r²SCAN+rVV10 potentials and edges of a bulk crystal in our DFT code, 2 runs (2 to 8 atoms): 4 to 7 s each on 16 vCPUs (AMD EPYC, Intel Xeon).", "HSE06 band edges of a bulk crystal in our DFT code, 2 runs (2 to 8 atoms): 13 to 15 s each on 16 vCPUs (AMD EPYC, Intel Xeon).", "r²SCAN+rVV10 relaxation of a slab in our DFT code, 5 runs (64 to 184 atoms): 34 to 455 s each on 16 vCPUs (AMD EPYC).", "r²SCAN+rVV10 single point of a slab in our DFT code, 5 runs (64 to 184 atoms): 25 to 394 s each on 16 vCPUs (AMD EPYC, Intel Xeon)."]}